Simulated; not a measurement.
{"series": "Al at the Σ3 (112)[1-10] symmetric tilt boundary of bcc metals", "what_changes": "the host", "about": "These values are gathered from the members' own records, and the series may have further members that aren't given here. A pair of members is compared in the methods that have both. The methods disagree on it if two put it in opposite orders, each by more than any stated margin, and it's otherwise too close to tell if one is within that margin. Signs are counted likewise. A percentage is null where the mean size is within the margin. Agreement between methods doesn't show that they're right.", "quantities": [{"quantity": "segregation energy, in eV: the guest's lowest form at the boundary less its lowest in the bulk, so negative where it's bound", "methods_and_checks": ["r²SCAN relaxations, from a learned potential's search, with the other methods as single points on those structures, scaled to their own lattices. They're at 0 K, with one guest in a small periodic cell. In our tests on 14 cases in metals, twice the area moved the lowest segregation energy by 0.04 eV on average (6% of the mean size, and at most 0.20 eV), and the change in the work of separation by 0.05 eV on average (5% of the mean size, and at most 0.39 eV). Harder searches on other potentials found a form over 0.05 eV lower, in the bulk or at the boundary, in none of 40 random cases, and on the faces in 1 of 40. This sort missed its lab check, of segregation energies in metals. Differences between guests' enthalpies in one metal were off by 0.43 eV, or 139% of their measured size. The median of three of our higher-energy boundaries stood for a polycrystal. Ours is the lowest site's energy at 0 K, while a measurement is made hot, and averages over many sites."], "members": [{"member": "Mo", "r²SCAN": -0.03, "PBEsol": 0.01, "RPBE": -0.02}, {"member": "W", "r²SCAN": -0.19, "PBEsol": -0.12, "RPBE": -0.14}], "agreement": {"margin": 0.05, "all methods": {"on_each_member's_sign": {"agree": 1, "disagree": 0, "too_close_to_tell": 1}, "on_each_pair's_order": {"agree": 1, "disagree": 0}}, "PBEsol against r²SCAN": {"on_each_member's_sign": {"agree": 1, "disagree": 0, "too_close_to_tell": 1}, "on_each_pair's_order": {"agree": 1, "disagree": 0}, "mean_difference": 0.055, "mean_absolute_difference_as_percent_of_the_mean_size": 50.0, "mean_absolute_difference_in_changes_between_members_as_percent_of_their_mean_size": 18.8}, "RPBE against r²SCAN": {"on_each_member's_sign": {"agree": 1, "disagree": 0, "too_close_to_tell": 1}, "on_each_pair's_order": {"agree": 1, "disagree": 0}, "mean_difference": 0.03, "mean_absolute_difference_as_percent_of_the_mean_size": 27.3, "mean_absolute_difference_in_changes_between_members_as_percent_of_their_mean_size": 25.0}}}, {"quantity": "change in the ideal work of separation, in eV for each guest, when the boundary is parted into two free faces, with the guest in its lowest form on or just under either face", "methods_and_checks": ["r²SCAN relaxations, from a learned potential's search, with the other methods as single points on those structures, scaled to their own lattices. They're at 0 K, with one guest in a small periodic cell. In our tests on 14 cases in metals, twice the area moved the lowest segregation energy by 0.04 eV on average (6% of the mean size, and at most 0.20 eV), and the change in the work of separation by 0.05 eV on average (5% of the mean size, and at most 0.39 eV). Harder searches on other potentials found a form over 0.05 eV lower, in the bulk or at the boundary, in none of 40 random cases, and on the faces in 1 of 40. This sort passed its lab check, of the sign of a guest's effect on cohesion in metals. Most of those measurements are loose, and the size of the change is unchecked."], "members": [{"member": "Mo", "r²SCAN": -0.79, "PBEsol": -0.83, "RPBE": -0.71}, {"member": "W", "r²SCAN": -1.21, "PBEsol": -1.22, "RPBE": -1.11}], "agreement": {"margin": 0.05, "all methods": {"on_each_member's_sign": {"agree": 2, "disagree": 0}, "on_each_pair's_order": {"agree": 1, "disagree": 0}}, "PBEsol against r²SCAN": {"on_each_member's_sign": {"agree": 2, "disagree": 0}, "on_each_pair's_order": {"agree": 1, "disagree": 0}, "mean_difference": -0.025, "mean_absolute_difference_as_percent_of_the_mean_size": 2.5, "mean_absolute_difference_in_changes_between_members_as_percent_of_their_mean_size": 7.1}, "RPBE against r²SCAN": {"on_each_member's_sign": {"agree": 2, "disagree": 0}, "on_each_pair's_order": {"agree": 1, "disagree": 0}, "mean_difference": 0.09, "mean_absolute_difference_as_percent_of_the_mean_size": 9.0, "mean_absolute_difference_in_changes_between_members_as_percent_of_their_mean_size": 4.8}}}]}